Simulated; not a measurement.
{"formula": "HfPdAl", "space_group": "P-62c", "property": "plasma frequency and Fermi velocity", "method": {"name": "r²SCAN", "program": "The DFT code and BoltzTraP2 26.3.1", "known_error": "In our tests on 28 metals, its plasma frequencies missed the measured ones by 13% in the median and were mostly too high, most of all in the magnets Fe and FeSn, at 1.7 and 2.6 times the measured."}, "notes": ["BoltzTraP2 interpolated the bands from 370 irreducible k-points. The sums over the Fermi surface are at 300 K, without spin–orbit coupling. The plasma frequency is Drude's, unscreened. All electrons are taken to have one mean free path λ, which isn't calculated. Correlations that make electrons heavier are left out."], "structure": {"cell": {"a": 7.153, "c": 7.02}, "sites": [["Hf", "6h", 0.0193, 0.414, 0.25], ["Pd", "2b", 0, 0, 0.25], ["Pd", "4f", "1/3", "2/3", 0.5286], ["Al", "6g", 0.7415, 0, 0]], "relaxed_in": "r²SCAN", "starting_structure": "a guess, made by putting other elements into another crystal's structure, and relaxing or resizing it with learned potentials"}, "values": {"plasma_frequency_eV": 2.03, "rms_fermi_velocity_1e5_m_per_s": 2.54, "resistivity_times_mean_free_path_1e-16_ohm_m2": 33.7, "lowest_plasma_frequency_eV": 1.22, "highest_plasma_frequency_eV": 3.07, "resistivity_times_mean_free_path_along_best_axis_1e-16_ohm_m2": 16.4, "resistivity_times_mean_free_path_along_worst_axis_1e-16_ohm_m2": 71.2}, "ground_state": {"method": "r²SCAN", "program": "dft", "energy_above_hull_meV_per_atom": 0, "magnetic_order": "none"}, "notes_on_the_results": {"notes": ["The plasma frequency is 1.22 eV in the ab plane and 3.07 along c, with a root mean square of 2.03. On their own k-mesh, these sums have 0.42 states per eV and atom at the Fermi level.", "The resistivity times λ is 71.2 × 10⁻¹⁶ Ω m² in the ab plane and 16.4 along c, with a harmonic mean of 33.7."]}, "run_times": {"this_property": ["r²SCAN single point with band energies, 7 runs (18 atoms, 6×6×6 k-mesh): from 16 s (bands at 72 k-points) to 2.5 min (bands at 320 k-points) on 16 vCPUs, summing to 8.6 min.", "BoltzTraP2, band interpolation and Boltzmann transport, 4 runs (18 atoms): from 2 s (7 bands, 32 irreducible k-points) to 4 s (8 bands, 370 irreducible k-points) on 4 vCPUs (AMD EPYC), summing to 11 s.", "Together these used 2.3 vCPU-hours."]}}